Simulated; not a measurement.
{"material": "Pnma YF₃(101) on P-3m1 ZrSe₂(0001)", "family": "junctions of semiconductors and insulators", "design": {"substrate": "ZrSe2", "film": "YF3", "fit": 1}, "method": "One abrupt interface between two stoichiometric slabs in vacuum, at 0 K, with the film strained to the substrate. Indices are on the axes of each space group's standard setting. Each crystal was relaxed beforehand in r²SCAN+rVV10 in VASP. The learned potential PET-MAD ranked its faces and endings, and with D3 chose the arrangement, and but for magnetic metals and some other magnets set the film's thinning and inner displacements and each slab's far face, which DFT holds as they are. r²SCAN+rVV10 in our DFT code (PAW, 480 eV, dipole correction) relaxed up to 6 Å on each side of the interface, and the same atoms of each slab alone, for up to three pairs of endings. The values are those of the pair with the highest work of separation less the cost of its two cuts, which is the potential's less what the bare slabs gain in DFT. Band edges are those of the unstrained bulk crystals in HSE06, plus any spin–orbit shift from r²SCAN in VASP, lined up by the atoms' potentials in each slab's middle, and followed to the interface along any field there.", "check_against_measurements": {"summary": "The valence offsets were compared with published measurements on 103 pairs, whatever face was measured, and the conduction offsets on 40, many of them derived from measured gaps. They were 0.91 and 0.93 eV off (root mean square). Half of the valence offsets were within 0.38 eV, but 19 missed by over 1 eV, and the worst by 3.9 eV. Sorted afterwards, those with a face that is said to be made neutral by a partly filled plane, or with a warning of a field, did no better than predicting no change, and those with a gap of over 6 eV were about 1.2 eV off. The work and the dipole are unchecked. About a fifth of the library was added after this comparison: most of its magnets, ordered alloys and semimetals, every crystal of over 24 atoms, and those with Pr, Nd or a noble gas.", "properties": {"valence offset": {"bar": "missed, with a mean error in a change of 0.92 eV, against a bar of 0.35 and 1.76 for predicting no change", "least_change_taken_as_resolved": "0.95 eV"}, "conduction offset": {"bar": "missed, with a mean error in a change of 0.70 eV, against a bar of 0.35 and 1.42 for predicting no change", "least_change_taken_as_resolved": "0.95 eV"}}}, "warnings": ["Nothing tests how far the two crystals would react in time, or whether this interface could be grown. Other faces, endings or oxygen contents can give very different values."], "caution": "Some of these results are doubtful; see the notes after them.", "substrate": {"formula": "ZrSe2", "space_group": "P-3m1", "lattice_lengths_A": [3.796, 3.796, 6.192], "face": "(0001)", "cells_in_the_ending": 1, "outer_planes_before_relaxing": "Se, Zr at 1.6 Å", "on_the_relaxed_bare_face": "each element's outermost atom lies at a depth of 0.0 Å for Se and 1.6 Å for Zr", "hse06_gap_eV": 0.85, "r2scan_rvv10_gap_without_spin_orbit_coupling_eV": 0.6, "spin_orbit_coupling_included": true, "bare_ionisation_energy_eV": 5.94, "bare_electron_affinity_eV": 5.1}, "film": {"formula": "YF3", "space_group": "Pnma", "lattice_lengths_A": [6.37, 6.835, 4.34], "face": "(101)", "cells_in_the_ending": 1, "outer_planes_before_relaxing": "F, F at 0.6 Å, F₂ at 1.0 Å, Y at 1.3 Å (the cut goes through a plane of F₂, and leaves it partly filled, with F)", "on_the_relaxed_bare_face": "each element's outermost atom lies at a depth of 0.0 Å for F and 1.3 Å for Y", "note": "The lattice lengths are the unstrained crystal's, and the bare levels the strained film's.", "hse06_gap_eV": 10.31, "r2scan_rvv10_gap_without_spin_orbit_coupling_eV": 8.72, "spin_orbit_coupling_included": true, "bare_ionisation_energy_eV": 10.98, "bare_electron_affinity_eV": 0.66}, "fit": "1 cell of YF₃(101) on 4 of ZrSe₂(0001), with [010] along [1-100], in 49.9 Å² and 144 atoms; the film is strained by −1.5% and −3.8% in the plane and +2.6% along its normal", "values": {"valence_offset_eV": -4.79, "conduction_offset_eV": 4.68, "work_of_separation_J_per_m2": 0.25, "shortest_distance_across_A": 2.98, "interface_dipole_eV": 0.25, "alignment": "straddling (type I), with the lower conduction edge in ZrSe₂ and the higher valence edge in ZrSe₂"}, "standard_errors": {}, "definitions": {"valence_offset_eV": "The film's valence edge less the substrate's.", "conduction_offset_eV": "The film's conduction edge less the substrate's.", "work_of_separation_J_per_m2": "The energy to part the interface into two relaxed slabs, with the film still strained.", "shortest_distance_across_A": "The shortest distance between an atom of the substrate and one of the film.", "interface_dipole_eV": "How far joining raises the film's levels against the substrate's, from where a common vacuum level puts them."}, "search": ["the learned potential PET-MAD, with D3's dispersion, relaxed 32 placings, and has a work of separation of 0.27 J/m² for this one", "ZrSe₂ ends, before relaxing and in one cell of its face, in Se, Zr at 1.6 Å", "YF₃ ends, before relaxing and in one cell of its face, in F, F at 0.6 Å, F₂ at 1.0 Å, Y at 1.3 Å (the cut goes through a plane of F₂, and leaves it partly filled, with F)"], "other_endings": [], "bonding": "shortest distance across 2.98 Å (F–Se, the film's atom first); contacts within 1.17 times their covalent radii and 0.7 Å of both atoms' shortest: Y–Se 2.0 per nm² at 3.49 Å", "structure": {"cell_A": [[0.0, 6.575, 0.0], [-7.592, 0.0, 0.0], [0.0, 0.0, 60.48]], "symbols": "Se Zr Se Se Zr Se Se Zr Se Se Zr Se Se Zr Se Se Zr Se Se Zr Se Se Zr Se Se Zr Se Se Zr Se Se Zr Se Se Zr Se Se Zr Se Se Zr Se Se Zr Se Se Zr Se F F F F Y Y F F F F Y Y F F F F F F F F Y Y F F F F Y Y F F F F F F F F Y Y F F F F Y Y F F F F F F F F Y Y F F F F Y Y F F F F F F F F Y Y F F F F Y Y F F F F F F F F Y Y F F F F Y Y F F F F", "substrate_atoms": 48, "positions_from_the_learned_potential_A": [[-1.9, 1.1, 7.18], [-3.8, 6.57, 8.74], [-3.8, 2.19, 10.3], [-1.9, 1.1, 13.32], [-3.8, 0.0, 14.89], [-3.8, 2.19, 16.45], [-1.9, 1.1, 19.51], [-3.8, 0.0, 21.08], [-3.8, 2.19, 22.65], [-1.89, 1.12, 25.65], [-3.79, 0.02, 27.22], [-3.81, 2.22, 28.72], [-3.79, 4.38, 7.18], [-5.7, 3.28, 8.74], [-5.7, 5.48, 10.3], [-3.8, 4.38, 13.32], [-5.69, 3.29, 14.89], [-5.69, 5.48, 16.45], [-3.8, 4.38, 19.51], [-5.69, 3.29, 21.08], [-5.69, 5.48, 22.65], [-3.78, 4.42, 25.63], [-5.68, 3.32, 27.17], [-5.69, 5.5, 28.77], [-5.69, 1.1, 7.18], [-0.0, 6.57, 8.74], [-0.0, 2.19, 10.3], [-5.69, 1.1, 13.32], [0.0, 0.0, 14.89], [-0.0, 2.19, 16.45], [-5.69, 1.1, 19.51], [0.0, 0.0, 21.08], [-0.0, 2.19, 22.65], [-5.69, 1.11, 25.64], [-7.59, 0.01, 27.22], [-7.56, 2.24, 28.75], [-7.59, 4.38, 7.18], [-1.9, 3.28, 8.74], [-1.9, 5.48, 10.3], [-0.0, 4.38, 13.32], [-1.9, 3.29, 14.89], [-1.9, 5.48, 16.45], [-0.0, 4.38, 19.51], [-1.9, 3.29, 21.08], [-1.9, 5.48, 22.65], [-0.01, 4.41, 25.64], [-1.9, 3.32, 27.2], [-1.9, 5.51, 28.78], [-2.53, 4.91, 53.3], [-6.15, 4.9, 52.79], [-0.28, 0.35, 52.58], [-0.28, 2.89, 52.58], [-4.2, 4.9, 51.91], [-0.67, 4.9, 51.9], [-4.83, 0.42, 51.68], [-4.83, 2.81, 51.68], [-2.48, 6.23, 51.12], [-2.48, 3.58, 51.12], [-6.81, 1.61, 51.15], [-3.27, 1.62, 50.44], [-6.99, 6.12, 50.32], [-6.99, 3.68, 50.32], [-1.08, 1.61, 49.88], [-4.58, 4.9, 49.67], [-5.27, 1.62, 49.31], [-1.26, 4.9, 48.9], [-2.95, 0.38, 48.62], [-2.95, 2.85, 48.62], [-6.71, 4.9, 48.41], [-3.18, 4.9, 47.8], [-7.3, 0.38, 47.8], [-7.3, 2.84, 47.81], [-5.0, 6.14, 47.39], [-5.0, 3.67, 47.39], [-1.54, 1.61, 47.33], [-5.63, 1.61, 46.84], [-1.78, 6.14, 46.53], [-1.78, 3.67, 46.53], [-3.47, 1.62, 46.15], [-7.04, 4.9, 45.96], [-0.09, 1.62, 45.52], [-3.66, 4.89, 45.33], [-5.34, 0.38, 44.96], [-5.34, 2.85, 44.95], [-1.49, 4.9, 44.64], [-5.59, 4.9, 44.15], [-2.13, 0.37, 44.09], [-2.12, 2.85, 44.1], [-7.4, 6.14, 43.71], [-7.41, 3.67, 43.71], [-3.95, 1.61, 43.65], [-0.45, 1.61, 43.16], [-4.19, 6.14, 42.85], [-4.19, 3.67, 42.85], [-5.87, 1.62, 42.47], [-1.85, 4.9, 42.28], [-2.49, 1.62, 41.84], [-6.06, 4.89, 41.65], [-0.15, 0.38, 41.28], [-0.16, 2.85, 41.27], [-3.9, 4.9, 40.96], [-0.4, 4.9, 40.47], [-4.53, 0.37, 40.41], [-4.53, 2.85, 40.42], [-2.22, 6.14, 40.03], [-2.22, 3.67, 40.02], [-6.35, 1.61, 39.97], [-2.86, 1.61, 39.48], [-6.6, 6.14, 39.16], [-6.6, 3.67, 39.17], [-0.69, 1.62, 38.79], [-4.26, 4.9, 38.6], [-4.9, 1.62, 38.16], [-0.88, 4.89, 37.97], [-2.56, 0.38, 37.59], [-2.56, 2.85, 37.59], [-6.3, 4.9, 37.28], [-2.82, 4.9, 36.8], [-6.91, 0.38, 36.69], [-6.91, 2.86, 36.69], [-4.63, 6.13, 36.32], [-4.63, 3.67, 36.31], [-1.16, 1.61, 36.32], [-5.22, 1.62, 35.71], [-1.39, 6.12, 35.52], [-1.4, 3.67, 35.5], [-3.08, 1.61, 35.21], [-6.66, 4.9, 34.8], [-7.36, 1.62, 34.43], [-3.27, 4.9, 34.24], [-4.96, 0.39, 33.81], [-4.95, 2.84, 33.81], [-1.07, 4.91, 33.68], [-5.13, 4.9, 32.96], [-1.83, 0.31, 33.06], [-1.85, 2.96, 32.97], [-7.1, 6.09, 32.42], [-7.09, 3.7, 32.43], [-3.67, 1.61, 32.26], [-0.14, 1.61, 32.18], [-4.0, 6.16, 31.57], [-4.07, 3.63, 31.54], [-5.74, 1.57, 31.38], [-1.88, 1.51, 30.89]], "relaxed_positions_A": [[-1.9, 1.1, 7.18], [-3.8, 6.57, 8.74], [-3.8, 2.19, 10.3], [-1.9, 1.1, 13.32], [-3.8, 0.0, 14.89], [-3.8, 2.19, 16.45], [-1.9, 1.1, 19.51], [-3.8, 0.0, 21.08], [-3.8, 2.19, 22.65], [-1.89, 1.11, 25.65], [-3.79, 0.03, 27.23], [-3.81, 2.23, 28.73], [-3.79, 4.38, 7.18], [-5.7, 3.28, 8.74], [-5.7, 5.48, 10.3], [-3.8, 4.38, 13.32], [-5.69, 3.29, 14.89], [-5.69, 5.48, 16.45], [-3.8, 4.38, 19.51], [-5.69, 3.29, 21.08], [-5.69, 5.48, 22.65], [-3.78, 4.42, 25.63], [-5.68, 3.32, 27.17], [-5.69, 5.49, 28.78], [-5.69, 1.1, 7.18], [-0.0, 6.57, 8.74], [-0.0, 2.19, 10.3], [-5.69, 1.1, 13.32], [0.0, 0.0, 14.89], [0.0, 2.19, 16.45], [-5.69, 1.1, 19.51], [0.0, 0.0, 21.08], [0.0, 2.19, 22.65], [-5.69, 1.1, 25.64], [-7.58, 0.01, 27.22], [-7.56, 2.23, 28.76], [-7.59, 4.38, 7.18], [-1.9, 3.28, 8.74], [-1.9, 5.48, 10.3], [0.0, 4.38, 13.32], [-1.9, 3.29, 14.89], [-1.9, 5.48, 16.45], [0.0, 4.38, 19.51], [-1.9, 3.29, 21.08], [-1.9, 5.48, 22.65], [-0.0, 4.41, 25.63], [-1.9, 3.31, 27.2], [-1.89, 5.49, 28.79], [-2.53, 4.9, 53.29], [-6.16, 4.9, 52.77], [-0.29, 0.34, 52.57], [-0.29, 2.88, 52.57], [-4.2, 4.9, 51.9], [-0.67, 4.9, 51.89], [-4.84, 0.42, 51.66], [-4.84, 2.8, 51.66], [-2.48, 6.23, 51.11], [-2.48, 3.57, 51.11], [-6.81, 1.61, 51.14], [-3.28, 1.61, 50.43], [-7.0, 6.12, 50.3], [-7.0, 3.68, 50.3], [-1.08, 1.61, 49.86], [-4.59, 4.9, 49.66], [-5.28, 1.61, 49.29], [-1.27, 4.9, 48.88], [-2.95, 0.38, 48.6], [-2.96, 2.84, 48.6], [-6.71, 4.9, 48.4], [-3.18, 4.9, 47.78], [-7.31, 0.38, 47.79], [-7.31, 2.84, 47.79], [-5.0, 6.14, 47.38], [-5.01, 3.66, 47.37], [-1.54, 1.61, 47.32], [-5.64, 1.61, 46.83], [-1.79, 6.13, 46.51], [-1.79, 3.67, 46.52], [-3.47, 1.62, 46.14], [-7.04, 4.89, 45.95], [-0.09, 1.61, 45.51], [-3.66, 4.89, 45.32], [-5.34, 0.37, 44.94], [-5.35, 2.84, 44.94], [-1.49, 4.9, 44.63], [-5.59, 4.9, 44.14], [-2.13, 0.37, 44.08], [-2.13, 2.85, 44.08], [-7.41, 6.14, 43.7], [-7.41, 3.66, 43.69], [-3.95, 1.61, 43.63], [-0.45, 1.61, 43.15], [-4.2, 6.13, 42.83], [-4.19, 3.67, 42.84], [-5.88, 1.62, 42.46], [-1.86, 4.89, 42.27], [-2.5, 1.61, 41.82], [-6.07, 4.89, 41.64], [-0.16, 0.37, 41.26], [-0.16, 2.84, 41.26], [-3.9, 4.9, 40.95], [-0.41, 4.9, 40.46], [-4.54, 0.37, 40.4], [-4.53, 2.85, 40.4], [-2.22, 6.14, 40.02], [-2.23, 3.66, 40.01], [-6.36, 1.61, 39.95], [-2.86, 1.61, 39.47], [-6.6, 6.13, 39.15], [-6.6, 3.67, 39.15], [-0.69, 1.62, 38.78], [-4.26, 4.89, 38.59], [-4.9, 1.61, 38.14], [-0.88, 4.89, 37.95], [-2.56, 0.37, 37.58], [-2.57, 2.84, 37.58], [-6.31, 4.9, 37.26], [-2.83, 4.9, 36.78], [-6.92, 0.37, 36.69], [-6.92, 2.85, 36.69], [-4.64, 6.13, 36.32], [-4.64, 3.67, 36.31], [-1.17, 1.61, 36.31], [-5.23, 1.61, 35.73], [-1.39, 6.12, 35.52], [-1.4, 3.66, 35.5], [-3.09, 1.61, 35.19], [-6.66, 4.9, 34.81], [-7.36, 1.62, 34.43], [-3.27, 4.9, 34.25], [-4.97, 0.38, 33.84], [-4.96, 2.84, 33.84], [-1.06, 4.9, 33.68], [-5.13, 4.9, 32.98], [-1.83, 0.3, 33.07], [-1.84, 2.95, 32.99], [-7.1, 6.09, 32.43], [-7.08, 3.71, 32.44], [-3.67, 1.61, 32.33], [-0.14, 1.61, 32.18], [-4.0, 6.17, 31.61], [-4.04, 3.62, 31.59], [-5.72, 1.58, 31.42], [-1.89, 1.53, 30.92]], "largest_force_eV_per_A": 0.026}, "notes_on_the_results": {"warnings": ["In the slab of YF₃, the elements' potentials have shifted from the bulk's by amounts that differ by 0.31 eV, and their mean places its edges.", "YF₃'s bare levels, and so the dipole, are those of its partly filled plane, and may be far from a real surface's. So may the line-up, where the crystals hardly bond."]}, "run_times": ["structure search with the learned potential PET-MAD and D3 (144 atoms): 330 s on 16 vCPUs (AMD EPYC).", "r²SCAN+rVV10 potentials and edges of a bulk crystal in our DFT code, 2 runs (3 to 16 atoms): 5 to 6 s each on 16 vCPUs (AMD EPYC).", "HSE06 band edges of a bulk crystal in our DFT code, 2 runs (3 to 16 atoms): 7 to 9 s each on 16 vCPUs (AMD EPYC, Intel Xeon).", "r²SCAN+rVV10 relaxation of a slab in our DFT code, 3 runs (48 to 144 atoms): 28 to 311 s each on 16 vCPUs (AMD EPYC, Intel Xeon).", "r²SCAN+rVV10 single point of a slab in our DFT code, 3 runs (48 to 144 atoms): 43 to 215 s each on 16 vCPUs (AMD EPYC, Intel Xeon)."]}